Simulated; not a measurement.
{"film": "amorphous In–Ga–Zn oxide (In:Ga:Zn = 4:2:3)", "defect": "one added Cl", "series": "Added Cl atoms in amorphous In–Ga–Zn oxide (In:Ga:Zn = 4:2:3), from site to site", "method": "Plane-wave PAW DFT in our DFT code, at the one k-point (¼, ¼, ¼) and at the film's own fixed lattice. r²SCAN found the structures, with the middle of a smooth cutoff at 330 eV in the searches and then at 540 eV. HSE06, DD-PBE0 and HISS are single points at those structures, at 510 eV. DD-PBE0 has 1/ε∞ = 0.267 of exact exchange, by the film's calculated ε∞, and HISS is a double range-separated hybrid. An even number of electrons was relaxed without spin, and then tested for a lower magnetic state in r²SCAN, but not in the hybrids. \"HSE06, relaxed\" is no single point, but has each structure converged again in HSE06. At each charge DFT relaxed starting structures about the site. Where a first round of those gave a form of the wanted sort, with an even number of electrons, a learned potential proposed more. The lowest form of that sort was taken, which needn't be the lowest in the cell. Where hops were searched, it then settled, step by step, into any lower minimum that it reaches with its charge kept, either over less than 0.2 eV or, if that minimum is no hop away, by a way no higher than its lowest hop. The film wasn't annealed about it. Only the ion Cl⁻ was searched, between the film's atoms or in the place of an O that it pushes out. The first starts lay within about 3.5 Å of the chosen O, and were followed wherever they relaxed to. A hop moves the defect by over 1.5 Å, or changes which anions are bonded to each other. It keeps its charge all the way, and in r²SCAN has a barrier back of at least 0.15 eV. Ways on which the charge leaves for a band weren't aimed at, and don't count. A move of under 2.5 Å counts only if the ion both loses a metal and gains one. Changing places with an O was hardly searched. A hop may only cross the void that it's in, and leaving that can take several times as much, so the lowest doesn't show how mobile it is. A hop's barrier is r²SCAN's highest saddle over the start, with no zero-point energy or correction for images. Where it has several, those within 0.1 eV of that one were tested too, and some lower ones, as where its prefactor is large. Its rate adds the waiting time over any of them that lengthens the wait by a quarter or more in some method. An untested one may still be the slowest. A rate is along that one way, and counts no time in any minimum but the start. A hop's end may fall further. A single hop may be undone, so these aren't the activation energies of diffusion. Climbing-image nudged elastic bands (NEBs) ran towards the likeliest neighbouring minima. A saddle was sought at each hump, and any that converged was relaxed down both sides, until saddles, or NEBs with no hump, joined the two ends, or a few rounds had run. The lowest hops found are given, with each sort of end in turn. Rates are from harmonic transition-state theory with quantum modes and no thermal expansion, times Skodje and Truhlar's tunnelling factor for a parabolic barrier. A prefactor is one saddle's rate divided by exp(−barrier/kT), so it includes the zero-point energy, which the barrier leaves out. Every method's rate has r²SCAN's prefactor, in which any other mode within 15 cm⁻¹ of zero counts as 15. The modes are the whole cell's, at the lower cutoff. Structures and charges are r²SCAN's. A way that was still unjoined after a few rounds of NEBs was dropped, unless those put it under every joined hop, in which case more were run. In, Ga and Zn count as bonded to O, F or N within 2.65, 2.35 and 2.5 Å, and to Cl within 0.35 more. Two anions are bonded within 2.1 Å, or 2.3 with Cl. A metal's count of O leaves out an added O₂. Its bond to O is broken or made if it passes that length by 0.15 Å on both sides.", "film's_making": "The film is modelled by 6 cubic, periodic and stoichiometric cells of 168 atoms, with no surface and no hydrogen of their own. A learned potential cooled each from a melt, at 10 K/ps from 1,900 to 700 K, at no pressure. 2 more of this film's cells were dropped for beginning to crystallise. r²SCAN relaxed the cells to zero pressure, though a cube keeps a shear stress of about 1 GPa, and aged them: it put a vacancy (neutral, and +2) or a proton at each O, or a hydride beside each metal atom, relaxed, undid that and relaxed again, and kept any form that was over 0.04 eV lower with no O–O or metal–metal bond. A wider search can still find lower ones. A sputtered or ALD film isn't made so, and its structure may differ.", "known_errors": "At 14 sites of seven such defects in two compositions, r²SCAN's search was repeated with about twice the starts and paths. Two, of F and Cl in an O's place, found lower starts and hadn't ended. Of the others' 14 lowest barriers, eight stayed within 0.05 eV, and six fell, by 3 to 23%, so a lower hop is often missed. Converged again in cells four times as large, in r²SCAN at the lower cutoff, 13 barriers moved by 0.06 eV (root mean square; 4% of their mean), and one of them by about 20%. Another, which moves 26 atoms, didn't converge there. At the same structures, 94 r²SCAN barriers, none of them O₂'s, differed in VASP by 0.05 eV (root mean square; 4% of their mean), and the oxide ion's by 9%. Against the RPA at the same structures, 131 barriers of F, Cl, N₂ and the oxide ion differed by 8% in r²SCAN, 4% in HSE06, 5% in DD-PBE0 and 14% in HISS (root mean squares, over their mean of 1.3 eV). These defects' prefactors weren't tested, and nor was the harmonic approximation.", "lab_check": "We know of no measured barrier or rate that is surely this defect's, so these values are unchecked.", "cell": {"atoms": "In32 Ga16 Zn24 O96", "side_Å": 12.91, "film's_density_g/cm³": 6.04}, "site": "cell 5, site 72, an O that was chosen at random, apart from its cell's others", "charges": [{"charge": "−1", "start": {"it_is": "a chloride ion", "its_anions": [{"atom": "Cl", "its_metals_(and_how_many_O_each_has)": "Zn at 2.56 Å (4 O), In at 2.60 Å (5 O), Zn at 2.82 Å (4 O), In at 2.98 Å (6 O)", "Bader_charge_e": -0.69}]}, "search": "21 relaxations at neighbouring places, 31 NEBs and 25 saddles, some of which may be the same", "hops": [{"hop": "Cl moves to another place", "its_move_Å": 2.99, "its_metals": {"kept": "Zn", "lost": "In2Zn", "gained": "In"}, "saddles_on_the_way": 2, "film's_change": {"furthest_move": "Cl by 2.99 Å", "move_over_0.5_Å": "1 Cl, 8 O, 1 In and 1 Zn", "bonds_broken": "3 In–O, 1 Ga–O and 2 Zn–O", "bonds_made": "5 In–O and 2 Zn–O"}, "saddle": {"its_unstable_mode_moves_most": "Cl", "its_anions": [{"atom": "Cl", "its_metals_(and_how_many_O_each_has)": "Zn at 2.25 Å (4 O), In at 2.69 Å (5 O)", "Bader_charge_e": -0.66}], "atoms_within_3.5_Å_of_the_moving_Cl_xyz": "Cl 0.00 0.00 0.00; Zn -1.09 -1.90 0.52; In -0.80 0.14 -2.56; O -1.35 -1.82 -1.50; O 0.91 1.46 2.12; O 1.35 2.17 -0.95; O -0.32 -1.70 2.53; Ga 1.95 2.22 0.81; O 1.27 -0.37 -2.80; Ga -0.31 2.93 -1.01; In 1.36 -0.41 2.89; In 2.79 0.51 -1.53; O -0.98 2.99 0.76; O -1.30 2.22 -2.36", "imaginary_wavenumber_cm⁻¹": 82}, "end": {"it_is": "a chloride ion", "its_anions": [{"atom": "Cl", "its_metals_(and_how_many_O_each_has)": "Zn at 2.33 Å (4 O), In at 2.55 Å (4 O)", "Bader_charge_e": -0.66}]}, "end_over_the_start_eV": {"r²SCAN": 0.48, "HSE06": 0.59, "DD-PBE0": 0.6, "HISS": 0.74, "HSE06, relaxed": 0.59}, "barrier_eV": {"r²SCAN": 1.07, "HSE06": 1.23, "DD-PBE0": 1.25, "HISS": 1.43, "HSE06, relaxed": 1.23}, "barrier's_range_across_methods": {"eV": 0.35, "percent_of_their_mean": 28}, "zero-point_change_eV": -0.04, "rates": {"100 °C": {"prefactor_THz": 9.7, "log10_of_the_rate_per_second": {"r²SCAN": -1.5, "HSE06": -3.6, "DD-PBE0": -3.9, "HISS": -6.3, "HSE06, relaxed": -3.7}, "range_in_decades": 4.8}, "250 °C": {"prefactor_THz": 8.1, "log10_of_the_rate_per_second": {"r²SCAN": 2.6, "HSE06": 1.0, "DD-PBE0": 0.8, "HISS": -0.9, "HSE06, relaxed": 1.0}, "range_in_decades": 3.4}, "400 °C": {"prefactor_THz": 7.5, "log10_of_the_rate_per_second": {"r²SCAN": 4.8, "HSE06": 3.7, "DD-PBE0": 3.5, "HISS": 2.2, "HSE06, relaxed": 3.6}, "range_in_decades": 2.7}}}, {"hop": "Cl moves to another place", "its_move_Å": 2.53, "its_metals": {"kept": "InZn", "lost": "InZn", "gained": "Zn"}, "saddles_on_the_way": 3, "film's_change": {"furthest_move": "O by 3.36 Å", "move_over_0.5_Å": "3 O, 1 Cl, 1 In and 2 Zn", "bonds_broken": "2 In–O and 4 Zn–O", "bonds_made": "5 In–O and 2 Zn–O"}, "saddle": {"its_unstable_mode_moves_most": "O", "its_anions": [{"atom": "Cl", "its_metals_(and_how_many_O_each_has)": "Zn at 2.36 Å (3 O), Zn at 2.36 Å (3 O), In at 2.61 Å (5 O)", "Bader_charge_e": -0.66}], "moving_O's_metals": "In at 2.06 Å (6 O), In at 2.08 Å (5 O), In at 2.39 Å (5 O)", "atoms_within_3.5_Å_of_the_moving_O_xyz": "O 0.00 0.00 0.00; In 0.17 1.37 -1.52; In 0.36 -2.02 0.38; In 1.91 0.86 1.14; O 0.74 -0.37 2.35; O 0.98 2.52 0.28; O 1.08 -2.20 -1.55; Zn -2.80 0.20 0.76; Ga -0.74 2.88 0.84; O 2.28 0.97 -1.86; O -1.23 0.42 -2.85; Cl -1.96 -2.32 -0.76; O -1.52 2.62 -0.84; O -1.87 1.75 1.83; In -0.97 0.32 3.18; Zn -1.34 -1.47 -2.87; O 3.48 -0.14 0.27", "imaginary_wavenumber_cm⁻¹": 69}, "end": {"it_is": "a chloride ion", "its_anions": [{"atom": "Cl", "its_metals_(and_how_many_O_each_has)": "Zn at 2.31 Å (3 O), Zn at 2.33 Å (3 O), In at 2.66 Å (5 O)", "Bader_charge_e": -0.66}]}, "end_over_the_start_eV": {"r²SCAN": 0.64, "HSE06": 0.67, "DD-PBE0": 0.68, "HISS": 0.82, "HSE06, relaxed": 0.66}, "barrier_eV": {"r²SCAN": 1.12, "HSE06": 1.15, "DD-PBE0": 1.17, "HISS": 1.3, "HSE06, relaxed": 1.15}, "barrier's_range_across_methods": {"eV": 0.19, "percent_of_their_mean": 16}, "zero-point_change_eV": -0.02, "rates": {"100 °C": {"prefactor_THz": 14.0, "log10_of_the_rate_per_second": {"r²SCAN": -1.9, "HSE06": -2.4, "DD-PBE0": -2.6, "HISS": -4.4, "HSE06, relaxed": -2.4}, "range_in_decades": 2.5}, "250 °C": {"prefactor_THz": 13.0, "log10_of_the_rate_per_second": {"r²SCAN": 2.4, "HSE06": 2.1, "DD-PBE0": 1.9, "HISS": 0.6, "HSE06, relaxed": 2.1}, "range_in_decades": 1.8}, "400 °C": {"prefactor_THz": 13.0, "log10_of_the_rate_per_second": {"r²SCAN": 4.7, "HSE06": 4.5, "DD-PBE0": 4.4, "HISS": 3.4, "HSE06, relaxed": 4.5}, "range_in_decades": 1.4}}}], "barriers_of_the_other_hops_that_were_found,_in_r²SCAN_at_the_lower_cutoff_eV": [2.38, 2.56]}], "note_on_the_runs": "A run of rough relaxations has up to four, with the time of all and the steps of the longest.", "run_times": ["rough r²SCAN relaxations of a search, in our DFT code, 6 runs (169 atoms): 390 to 798 s each on 4 vCPUs (AMD EPYC, Intel Xeon).", "rough r²SCAN bands, with their saddles and descents, in our DFT code, 31 runs (169 atoms): 480 to 8,837 s each on 4 vCPUs (AMD EPYC, Intel Xeon).", "r²SCAN saddle search and single point, in our DFT code, 2 runs (169 atoms): 453 to 667 s each on 8 vCPUs (Intel Xeon).", "single points in HSE06, DD-PBE0, HISS, with the search for lower states, in our DFT code, 4 runs (169 atoms): 43 to 63 s each on one H100.", "HSE06 saddle search and single point, in our DFT code, 2 runs (169 atoms): 30 to 39 s each on one H100.", "r²SCAN relaxation and single point, in our DFT code, 2 runs (169 atoms): 541 to 718 s each on 8 vCPUs (Intel Xeon).", "HSE06 relaxation and single point, in our DFT code, 2 runs (169 atoms): 22 to 34 s each on one H100.", "the whole cell's rough r²SCAN force constants, by finite differences, in our DFT code, 3 runs (169 atoms): 188 to 201 s each on one H100."]}